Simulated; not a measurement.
{"subject": "Diffusion of S in place of Si, with one Si vacancy, along the Σ3 (111)[1-10] symmetric tilt boundary of NiSi2 (fluorite)", "series": ["Vacancies, alone or with a guest, diffusing along the Σ3 (111)[1-10] symmetric tilt boundary of NiSi2 (fluorite), in which the moving element changes", "Diffusion of S in place of Si, with one Si vacancy, along grain boundaries of NiSi2 (fluorite), in which the boundary changes"], "method": "Plane-wave PAW r²SCAN, at a cutoff of 480 eV, with no spin–orbit coupling, zero-point energy, tunnelling or entropy. The periodic cell has 210 sites and one defect, 10.1 Å from its images. Its size is fixed, as are the atoms at its second boundary, 16.4 Å away. The perfect crystal's cell has 96 sites, and meshes that are about as dense. A learned potential proposed the defect's forms and the hops between them, some of several atoms at once, within about 4.5 Å of the boundary. An optimiser of ours then relaxed on r²SCAN's forces the forms that might be lowest, and the forms and saddles of the lowest routes, aiming at 0.03 eV/Å, on 4 k-points and with a Gaussian smearing of 0.25 eV. Those runs had no spin. Hops in which atoms pass from site to site in a ring round the cell, or that take an antisite about half its width from the rest of the defect, were left out. Each relaxed hop was traced from end to end, in steps that move no atom by more than about 1 Å, so a short one may have no points but its ends and its top. No frequencies were calculated. Each energy is a single point on 21 k-points, with a search for lower electronic states, extrapolated from a smearing of 0.15 eV. There the program solves a few k-points and interpolates to the rest, and the search's trials take a coarser mesh. The other methods are such single points on r²SCAN's deciding structures, on 21 k-points, scaled to their own volume of NiSi2: PBEsol (360 eV, lengths × 1.0007) and RPBE (360 eV, lengths × 1.0174). Lengths, charges and moments are r²SCAN's. A route is a chain of hops that carries S on without end, at least partly along the named direction, and its migration barrier is its highest point over that defect's lowest form. A guest and its vacancy or extra atom travel together, within about half the cell's width, so routes on which they part are left out. Of the host's atoms only Si was sent from site to site, so forms and routes with antisites weren't sought, though any that turned up count. They could raise or lower the barrier. Each migration barrier counts from the lowest state in its own cell, so where the boundary binds the mover it can have a higher one than the crystal and still carry more.", "known_errors": "In random cases without a gap, a second search, twice as hard and on another potential, changed the easiest direction's value by 0.03 eV on average (2% of the mean value), and by over 0.1 eV in 4 of 32, and the other direction's by 0.02 eV on average (1% of the mean value), and by over 0.1 eV in 3 of 32. In tests, mostly of metals' grain boundaries, a new search in a cell of about twice the area changed the easiest direction's value by 0.15 eV on average (8% of the mean value), and by over 0.1 eV in 7 of 12, and the other direction's by 0.13 eV on average (6% of the mean value), and by over 0.1 eV in 3 of 11. One ordered boundary or interface at 0 K isn't a real one, which is more disordered and has many routes. ", "lab_check": "Too few measurements could be compared to pass or fail our migration barriers in conducting compounds. The mean error of r²SCAN was 1.56 eV for 3 loosely measured activation energies of guests in films of TiN (205% of their size, with all of ours too high). Such measurements disagree widely, and a film may have open gaps between its grains.", "clean_boundary": {"method": "r²SCAN", "crystal": "fluorite", "sigma": 3, "disorientation_deg": 60.0, "energy_J_m2": 0.639, "excess_volume_A": 0.82, "work_of_separation_J_m2": 1.59, "roomiest_hole_radius_A": 2.51, "roomiest_hole_radius_in_the_bulk_A": 2.33, "repeat_in_coincidence_cells": 1, "found_by": "A search of 7,980 trials on interatomic potentials, ranked by the learned PET-MAD, varied the grains' slide, the boundary's number of atoms and its repeat, at the crystal's composition. r²SCAN relaxed the lowest candidates, and this is the lowest of those that ended soundly, or the simplest that ties with it."}, "in_the_perfect_crystal": [{"defect": "S in place of Si, with one Si vacancy", "searched": {"PET-MAD": {"starts": 109, "forms": 13, "paths": 83}, "r²SCAN": {"forms": 2, "paths": 2, "further_tops_looked_at": 6}}, "forms": [{"form": "A", "S": {"neighbours_A": {"Ni": [2.29, 2.29, 2.46, 2.47]}, "next_atom_beyond_those_A": 2.76, "Voronoi_volume_A3": 16.4, "from_the_nearest_Si_site_A": 0.22, "Bader_charge_e": -0.58}, "emptiest_Si_site_before_it_was_emptied": {"neighbours_A": {"Ni": [2.33, 2.33, 2.33, 2.33], "Si": [2.69, 2.69, 2.69, 2.69, 2.69, 2.69]}, "next_atom_beyond_those_A": 3.81, "Voronoi_volume_A3": 14.0}, "nearest_atom_to_that_site_now_A": 2.41, "S_to_that_A": 2.47, "over_the_lowest_form_eV": {"r²SCAN": 0.0}}, {"form": "B", "S": {"neighbours_A": {"Ni": [2.29, 2.37, 2.37, 2.37], "Si": [2.76, 2.76, 2.77, 2.78, 2.78, 2.78]}, "next_atom_beyond_those_A": 3.78, "Voronoi_volume_A3": 14.9, "from_the_nearest_Si_site_A": 0.03, "Bader_charge_e": -0.57}, "emptiest_Si_site_before_it_was_emptied": {"neighbours_A": {"Ni": [2.33, 2.33, 2.33, 2.33], "Si": [2.69, 2.69, 2.69, 2.69, 2.69, 2.69]}, "next_atom_beyond_those_A": 3.81, "Voronoi_volume_A3": 14.0}, "nearest_atom_to_that_site_now_A": 2.43, "S_to_that_A": 3.79, "over_the_lowest_form_eV": {"r²SCAN": 0.52}}], "main_hops": [{"hop": 1, "between_forms": ["A", "A"], "atoms_that_move_A": [["S", 2.25]], "S_at_the_top": {"neighbours_A": {"Ni": [2.17, 2.18]}, "next_atom_beyond_those_A": 2.6, "Voronoi_volume_A3": 16.7, "Bader_charge_e": -0.73}, "top_over_its_two_ends_eV": {"r²SCAN": [0.58, 0.58]}, "top_over_the_lowest_form_eV": {"r²SCAN": 0.58}}, {"hop": 2, "between_forms": ["B", "A"], "atoms_that_move_A": [["Si", 2.51]], "Si_at_the_top": {"neighbours_A": {"Ni": [2.14, 2.15]}, "next_atom_beyond_those_A": 2.72, "Voronoi_volume_A3": 17.3, "Bader_charge_e": 0.62}, "top_over_its_two_ends_eV": {"r²SCAN": [1.04, 1.56]}, "top_over_the_lowest_form_eV": {"r²SCAN": 1.56}}], "lowest_route_in_any_direction": {"hops_in_a_repeat": 10, "repeat_A": 5.38, "highest_hop": 2, "migration_barrier_eV": {"r²SCAN": 1.56, "PBEsol": 1.4, "RPBE": 1.36}}}], "at_the_boundary": [{"defect": "S in place of Si, with one Si vacancy", "searched": {"PET-MAD": {"starts": 334, "forms": 130, "paths": 614}, "r²SCAN": {"forms": 24, "paths": 20, "further_tops_looked_at": 34}}, "forms": [{"form": "A", "S": {"height_A": 0.95, "neighbours_A": {"Si": [2.22, 2.91, 2.93, 2.94], "Ni": [2.35, 2.36, 2.36]}, "next_atom_beyond_those_A": 3.71, "Voronoi_volume_A3": 18.6, "from_the_nearest_Si_site_A": 0.26, "Bader_charge_e": -0.91}, "emptiest_Si_site_before_it_was_emptied": {"height_A": 4.31, "neighbours_A": {"Ni": [2.23, 2.34, 2.34, 2.34], "Si": [2.68, 2.68, 2.68, 2.75, 2.75, 2.75]}, "next_atom_beyond_those_A": 3.81, "Voronoi_volume_A3": 14.1}, "nearest_atom_to_that_site_now_A": 2.08, "S_to_that_A": 5.55, "over_the_lowest_form_eV": {"r²SCAN": 0.0}}, {"form": "B", "S": {"height_A": 0.96, "neighbours_A": {"Si": [2.24, 2.91, 2.92, 2.93], "Ni": [2.34, 2.36, 2.36]}, "next_atom_beyond_those_A": 3.73, "Voronoi_volume_A3": 18.5, "from_the_nearest_Si_site_A": 0.24, "Bader_charge_e": -0.9}, "emptiest_Si_site_before_it_was_emptied": {"height_A": 4.31, "neighbours_A": {"Ni": [2.23, 2.34, 2.34, 2.34], "Si": [2.68, 2.68, 2.68, 2.75, 2.75, 2.75]}, "next_atom_beyond_those_A": 3.81, "Voronoi_volume_A3": 14.1}, "nearest_atom_to_that_site_now_A": 2.35, "S_to_that_A": 4.01, "over_the_lowest_form_eV": {"r²SCAN": 0.07}}, {"form": "C", "S": {"height_A": 0.92, "neighbours_A": {"Si": [2.22, 2.91, 2.92, 2.93], "Ni": [2.38, 2.38, 2.38]}, "next_atom_beyond_those_A": 3.69, "Voronoi_volume_A3": 18.7, "from_the_nearest_Si_site_A": 0.29, "Bader_charge_e": -0.91}, "emptiest_Si_site_before_it_was_emptied": {"height_A": 1.2, "neighbours_A": {"Ni": [2.37, 2.37, 2.37], "Si": [2.4, 2.64, 2.64, 2.64]}, "next_atom_beyond_those_A": 3.81, "Voronoi_volume_A3": 17.7}, "nearest_atom_to_that_site_now_A": 2.33, "S_to_that_A": 4.38, "over_the_lowest_form_eV": {"r²SCAN": 0.89}}, {"form": "D", "S": {"height_A": 0.0, "neighbours_A": {"Ni": [2.21, 2.21], "Si": [2.32, 2.33]}, "next_atom_beyond_those_A": 3.08, "Voronoi_volume_A3": 18.6, "from_the_nearest_Si_site_A": 2.26, "Bader_charge_e": -0.97}, "emptiest_Si_site_before_it_was_emptied": {"height_A": 1.2, "neighbours_A": {"Ni": [2.37, 2.37, 2.37], "Si": [2.4, 2.64, 2.64, 2.64]}, "next_atom_beyond_those_A": 3.81, "Voronoi_volume_A3": 17.7}, "nearest_atom_to_that_site_now_A": 2.27, "S_to_that_A": 2.27, "over_the_lowest_form_eV": {"r²SCAN": 1.53}}], "main_hops": [{"hop": 1, "between_forms": ["D", "one that isn't listed"], "atoms_that_move_A": [["S", 2.15]], "S_at_the_top": {"height_A": 0.31, "neighbours_A": {"Si": [2.12], "Ni": [2.25]}, "next_atom_beyond_those_A": 2.67, "Voronoi_volume_A3": 19.4, "Bader_charge_e": -1.03}, "top_over_the_lowest_form_eV": {"r²SCAN": 1.84}}, {"hop": 2, "between_forms": ["D", "C"], "atoms_that_move_A": [["S", 2.14]], "S_at_the_top": {"height_A": 0.31, "neighbours_A": {"Si": [2.12], "Ni": [2.25]}, "next_atom_beyond_those_A": 2.68, "Voronoi_volume_A3": 19.4, "Bader_charge_e": -1.03}, "top_over_its_two_ends_eV": {"r²SCAN": [0.32, 0.96]}, "top_over_the_lowest_form_eV": {"r²SCAN": 1.85}}], "lowest_route_along_[1-10]": {"hops_in_a_repeat": 8, "repeat_A": {"[1-10]": 1.9, "[11-2]": 3.3}, "highest_hop": 2, "migration_barrier_eV": {"r²SCAN": 1.85, "PBEsol": 1.68, "RPBE": 1.42}}, "lowest_route_along_[11-2]": {"hops_in_a_repeat": 8, "repeat_A": {"[1-10]": 1.9, "[11-2]": 3.3}, "highest_hop": 2, "migration_barrier_eV": {"r²SCAN": 1.85, "PBEsol": 1.68, "RPBE": 1.42}}}], "result": {"in the perfect crystal": {"migration_barrier_eV": {"r²SCAN": 1.56, "PBEsol": 1.4, "RPBE": 1.36}}, "along [1-10]": {"migration_barrier_eV": {"r²SCAN": 1.85, "PBEsol": 1.68, "RPBE": 1.42}}, "along [11-2]": {"migration_barrier_eV": {"r²SCAN": 1.85, "PBEsol": 1.68, "RPBE": 1.42}}, "segregation_energy_eV_negative_if_bound": {"r²SCAN": -0.1, "PBEsol": -0.12, "RPBE": -0.3}, "easiest_top_over_the_lowest_state_in_the_perfect_crystal_eV": {"r²SCAN": 1.76, "PBEsol": 1.56, "RPBE": 1.12}, "easiest_direction_less_the_perfect_crystal_eV": {"r²SCAN": 0.29, "PBEsol": 0.28, "RPBE": 0.06}, "agreement": "The methods agree on the sign. In r²SCAN, PBEsol and RPBE the migration barrier is higher along the boundary. They span 0.23 eV, or 79% of the largest.", "with_the_segregation_energy_counted": {"about": "That difference plus the segregation energy is the change in the activation energy of the flux that this defect carries, while it's dilute and in equilibrium with the perfect crystal. A strongly bound one soon fills its sites, and then gains less. Another defect may carry more.", "easiest_direction_less_the_perfect_crystal_eV": {"r²SCAN": 0.2, "PBEsol": 0.16, "RPBE": -0.24}, "agreement": "The methods disagree on the sign. In RPBE that flux has a lower activation energy along the boundary. In r²SCAN and PBEsol that flux has a higher activation energy along the boundary. They span 0.44 eV, or 183% of the largest."}, "log10_rates": {"about": "The common logarithm of (kT/h) exp(−E/kT), per second, with that migration barrier as E. The prefactor is assumed, and entropies and correlation are left out, so it may be off by a few powers of ten. It's for a defect that is already there.", "at_100_C": {"easiest direction": {"r²SCAN": -12.1, "PBEsol": -9.8, "RPBE": -6.3, "spread": 5.8}, "perfect crystal": {"r²SCAN": -8.2, "PBEsol": -6.0, "RPBE": -5.5, "spread": 2.7}}, "at_400_C": {"easiest direction": {"r²SCAN": -0.7, "PBEsol": 0.6, "RPBE": 2.5, "spread": 3.2}, "perfect crystal": {"r²SCAN": 1.5, "PBEsol": 2.7, "RPBE": 3.0, "spread": 1.5}}}}, "structures": {"of": "S in place of Si, with one Si vacancy, at the boundary, relaxed in r²SCAN", "cell_A": [[9.5214, -3.2983, 0.0], [7.6171, 6.5966, 0.0], [0.0, 0.0, 32.7343]], "boundary_at_z_A": 16.37, "symbols": "Si Si Si Si Si Si Si Si Si Si Si Si Si Si Ni Ni Ni Ni Ni Ni Ni Ni Ni Ni Ni Ni Ni Ni Ni Ni Ni Ni Ni Ni Ni Ni Ni Ni Ni Ni Ni Ni Ni Ni Ni Ni Ni Ni Ni Ni Ni Ni Ni Ni Ni Ni Ni Ni Ni Ni Ni Ni Ni Ni Ni Ni Ni Ni Ni Ni Ni Ni Ni Ni Ni Ni Ni Ni Ni Ni Ni Ni Ni Ni Si Si Si Si Si Si Si Si Si Si Si Si Si Si Si Si Si Si Si Si Si Si Si Si Si Si Si Si Si Si Si Si Si Si Si Si Si Si Si Si Si Si Si Si Si Si Si Si Si Si Si Si Si Si Si Si Si Si Si Si Si Si Si Si Si Si Si Si Si Si Si Si Si Si Si Si Si Si Si Si Si Si Si Si Si Si Si Si Si Si Si Si Si Si Si Si Si Si Si Si Si Si Si Si Si Si Si Si Si Si Si Si Si Si Si Si Si Si Si Si Si Si Si Si S", "lowest_form_A": [[1.9, 0.0, 1.2], [1.9, 0.0, 31.53], [5.71, 0.0, 1.2], [5.71, 0.0, 31.53], [7.62, 3.3, 1.2], [7.62, 3.3, 31.53], [9.52, 0.0, 1.2], [9.52, 0.0, 31.53], [11.43, 3.3, 1.2], [11.43, 3.3, 31.53], [13.33, -0.0, 1.2], [13.33, -0.0, 31.53], [15.23, 3.3, 1.2], [15.23, 3.3, 31.53], [1.9, 2.2, 2.09], [3.82, 1.09, 5.12], [1.91, 0.0, 8.18], [1.89, 2.17, 11.23], [3.71, 1.02, 14.34], [3.8, 1.08, 18.43], [1.9, 2.19, 21.46], [1.9, -0.01, 24.53], [3.8, 1.09, 27.61], [1.9, 2.2, 30.65], [5.71, 2.2, 2.08], [7.61, 1.1, 5.11], [5.73, -0.0, 8.22], [5.69, 2.17, 11.33], [7.6, 1.09, 14.31], [7.62, 1.07, 18.4], [5.72, 2.18, 21.45], [5.71, -0.01, 24.53], [7.61, 1.09, 27.61], [5.71, 2.2, 30.65], [7.62, 5.5, 2.08], [9.51, 4.39, 5.13], [7.61, 3.28, 8.22], [7.62, 5.49, 11.22], [9.52, 4.5, 14.33], [9.52, 4.38, 18.42], [7.61, 5.48, 21.45], [7.62, 3.29, 24.53], [9.52, 4.39, 27.61], [7.62, 5.5, 30.65], [9.52, 2.2, 2.09], [11.43, 1.1, 5.12], [9.51, 0.01, 8.19], [9.48, 2.26, 11.33], [11.4, 1.13, 14.14], [11.42, 1.08, 18.4], [9.52, 2.18, 21.45], [9.52, -0.01, 24.53], [11.42, 1.09, 27.61], [9.52, 2.2, 30.65], [11.42, 5.5, 2.09], [13.33, 4.4, 5.12], [11.42, 3.29, 8.18], [11.44, 5.5, 11.22], [13.38, 4.39, 14.28], [13.33, 4.37, 18.4], [11.43, 5.48, 21.46], [11.42, 3.28, 24.53], [13.33, 4.39, 27.61], [11.43, 5.5, 30.65], [13.33, 2.2, 2.09], [15.24, 1.1, 5.12], [13.34, -0.0, 8.18], [13.38, 2.22, 11.27], [15.22, 1.05, 14.27], [15.22, 1.07, 18.4], [13.33, 2.18, 21.44], [13.33, -0.01, 24.53], [15.23, 1.09, 27.61], [13.33, 2.2, 30.65], [15.23, 5.5, 2.08], [17.14, 4.4, 5.12], [15.23, 3.31, 8.19], [15.26, 5.49, 11.32], [17.22, 4.32, 14.33], [17.14, 4.38, 18.42], [15.23, 5.48, 21.45], [15.23, 3.29, 24.53], [17.14, 4.39, 27.61], [15.23, 5.5, 30.65], [3.81, 1.1, 2.67], [1.91, 2.2, 4.32], [1.9, -0.0, 5.84], [3.82, 1.1, 7.44], [1.91, 2.22, 8.97], [1.91, -0.01, 10.52], [3.76, 1.08, 12.08], [1.9, 2.25, 13.55], [1.9, -0.02, 17.64], [1.9, 2.19, 19.01], [3.81, 1.09, 20.66], [1.9, -0.02, 22.17], [1.9, 2.19, 23.76], [3.8, 1.09, 25.3], [1.9, -0.01, 26.88], [1.9, 2.19, 28.42], [3.81, 1.1, 30.07], [7.62, 1.1, 2.67], [5.71, 2.2, 4.32], [5.72, 0.0, 5.86], [7.62, 1.1, 7.43], [5.69, 2.2, 9.01], [5.74, -0.01, 10.56], [7.63, 1.1, 12.08], [5.66, 2.13, 13.77], [5.7, -0.03, 15.15], [5.7, -0.02, 17.54], [5.71, 2.17, 18.99], [7.62, 1.08, 20.64], [5.71, -0.02, 22.18], [5.71, 2.19, 23.76], [7.61, 1.09, 25.3], [5.71, -0.01, 26.89], [5.71, 2.19, 28.41], [7.62, 1.1, 30.07], [9.52, 4.4, 2.67], [7.62, 5.5, 4.32], [7.61, 3.29, 5.86], [9.52, 4.38, 7.44], [7.62, 5.5, 8.94], [7.59, 3.28, 10.56], [9.53, 4.43, 12.08], [7.55, 5.44, 13.58], [7.62, 3.29, 15.13], [7.62, 3.28, 17.53], [7.6, 5.46, 19.0], [9.52, 4.38, 20.66], [7.62, 3.28, 22.18], [7.62, 5.48, 23.76], [9.52, 4.39, 25.3], [7.61, 3.29, 26.88], [7.61, 5.49, 28.41], [9.52, 4.4, 30.07], [11.42, 1.1, 2.66], [9.52, 2.19, 4.32], [9.52, 0.01, 5.85], [11.43, 1.1, 7.44], [9.54, 2.2, 9.02], [9.56, 0.05, 10.6], [9.49, 2.26, 13.73], [9.56, 0.0, 15.09], [9.54, -0.03, 17.5], [9.52, 2.17, 18.99], [11.42, 1.08, 20.64], [9.52, -0.02, 22.18], [9.52, 2.19, 23.76], [11.42, 1.09, 25.3], [9.52, -0.01, 26.89], [9.52, 2.19, 28.41], [11.43, 1.1, 30.07], [13.33, 4.4, 2.67], [11.42, 5.49, 4.32], [11.42, 3.3, 5.84], [13.33, 4.4, 7.43], [11.43, 5.48, 8.95], [11.43, 3.24, 10.58], [13.33, 4.39, 12.04], [11.49, 5.45, 13.59], [11.44, 3.3, 15.09], [11.42, 3.28, 17.51], [11.44, 5.47, 19.01], [13.33, 4.38, 20.64], [11.43, 3.28, 22.18], [11.43, 5.48, 23.76], [13.33, 4.39, 25.3], [11.42, 3.29, 26.88], [11.42, 5.49, 28.42], [13.33, 4.4, 30.07], [15.24, 1.1, 2.66], [13.33, 2.2, 4.32], [13.33, -0.0, 5.84], [15.23, 1.1, 7.43], [13.32, 2.19, 8.98], [13.29, 0.02, 10.58], [15.23, 1.09, 12.03], [13.34, 2.19, 13.66], [13.27, -0.0, 15.08], [13.31, -0.02, 17.5], [13.32, 2.17, 18.98], [15.23, 1.08, 20.64], [13.33, -0.02, 22.18], [13.33, 2.19, 23.76], [15.23, 1.09, 25.3], [13.33, -0.01, 26.88], [13.33, 2.19, 28.41], [15.23, 1.1, 30.07], [17.14, 4.4, 2.66], [15.23, 5.5, 4.32], [15.24, 3.3, 5.84], [17.14, 4.41, 7.43], [15.26, 5.51, 9.01], [15.24, 3.31, 10.54], [17.17, 4.38, 12.08], [15.3, 5.47, 13.76], [15.24, 3.26, 15.13], [15.24, 3.27, 17.53], [15.23, 5.48, 18.99], [17.14, 4.39, 20.66], [15.23, 3.28, 22.18], [15.23, 5.49, 23.76], [17.14, 4.38, 25.3], [15.23, 3.29, 26.88], [15.23, 5.49, 28.42], [17.14, 4.4, 30.07], [1.89, -0.02, 15.42]], "top_of_the_easiest_route_A": [[1.9, 0.0, 1.2], [1.9, 0.0, 31.53], [5.71, 0.0, 1.2], [5.71, 0.0, 31.53], [7.62, 3.3, 1.2], [7.62, 3.3, 31.53], [9.52, 0.0, 1.2], [9.52, 0.0, 31.53], [11.43, 3.3, 1.2], [11.43, 3.3, 31.53], [13.33, 0.0, 1.2], [13.33, 0.0, 31.53], [15.23, 3.3, 1.2], [15.23, 3.3, 31.53], [1.9, 2.2, 2.08], [3.8, 1.09, 5.12], [1.88, -0.03, 8.18], [1.89, 2.14, 11.3], [3.76, 1.02, 14.36], [3.84, 1.11, 18.39], [1.95, 2.23, 21.49], [1.93, 0.02, 24.56], [3.83, 1.11, 27.62], [1.91, 2.2, 30.65], [5.71, 2.2, 2.09], [7.61, 1.08, 5.12], [5.69, -0.03, 8.17], [5.66, 2.15, 11.28], [7.57, 1.04, 14.36], [7.67, 1.16, 18.41], [5.74, 2.22, 21.43], [5.76, 0.02, 24.55], [7.64, 1.11, 27.62], [5.71, 2.2, 30.65], [7.61, 5.5, 2.09], [9.51, 4.38, 5.12], [7.59, 3.26, 8.2], [7.57, 5.46, 11.26], [9.44, 4.34, 14.24], [9.62, 4.5, 18.36], [7.68, 5.52, 21.47], [7.65, 3.31, 24.53], [9.54, 4.41, 27.62], [7.62, 5.5, 30.65], [9.52, 2.2, 2.08], [11.41, 1.08, 5.12], [9.51, -0.03, 8.2], [9.46, 2.14, 11.3], [11.38, 1.05, 14.3], [11.48, 1.15, 18.44], [9.57, 2.26, 21.4], [9.56, 0.04, 24.53], [11.44, 1.11, 27.62], [9.52, 2.2, 30.65], [11.42, 5.5, 2.09], [13.31, 4.38, 5.12], [11.4, 3.26, 8.2], [11.4, 5.46, 11.22], [13.28, 4.36, 14.31], [13.39, 4.45, 18.42], [11.49, 5.53, 21.52], [11.46, 3.31, 24.54], [13.35, 4.41, 27.61], [11.43, 5.5, 30.65], [13.33, 2.2, 2.08], [15.22, 1.08, 5.12], [13.3, -0.02, 8.21], [13.3, 2.18, 11.31], [15.17, 1.08, 14.3], [15.27, 1.12, 18.44], [13.38, 2.23, 21.44], [13.37, 0.02, 24.54], [15.26, 1.11, 27.61], [13.33, 2.2, 30.65], [15.23, 5.5, 2.08], [17.12, 4.38, 5.12], [15.2, 3.27, 8.19], [15.2, 5.47, 11.25], [17.11, 4.35, 14.29], [17.15, 4.45, 18.43], [15.3, 5.52, 21.44], [15.27, 3.32, 24.54], [17.16, 4.42, 27.61], [15.24, 5.5, 30.65], [3.8, 1.1, 2.66], [1.89, 2.18, 4.31], [1.89, -0.02, 5.84], [3.78, 1.08, 7.42], [1.88, 2.16, 8.98], [1.87, -0.04, 10.53], [3.79, 1.03, 12.11], [1.87, 2.16, 13.72], [1.78, -0.08, 14.98], [1.94, 2.24, 19.05], [3.83, 1.12, 20.64], [1.95, 0.03, 22.22], [1.94, 2.22, 23.78], [3.84, 1.12, 25.31], [1.92, 0.01, 26.9], [1.92, 2.21, 28.42], [3.81, 1.1, 30.08], [7.61, 1.1, 2.66], [5.7, 2.18, 4.32], [5.7, -0.02, 5.83], [7.6, 1.07, 7.42], [5.68, 2.16, 8.97], [5.68, -0.04, 10.52], [7.55, 1.04, 12.11], [5.67, 2.15, 13.75], [5.83, 0.02, 17.65], [5.74, 2.23, 19.01], [7.67, 1.13, 20.65], [5.78, 0.03, 22.2], [5.75, 2.22, 23.76], [7.65, 1.12, 25.32], [5.74, 0.01, 26.9], [5.73, 2.21, 28.42], [7.62, 1.1, 30.08], [9.52, 4.4, 2.66], [7.6, 5.48, 4.32], [7.6, 3.28, 5.84], [9.49, 4.37, 7.43], [7.59, 5.47, 8.95], [7.57, 3.25, 10.55], [9.49, 4.36, 12.02], [7.52, 5.44, 13.66], [7.57, 3.27, 15.17], [7.67, 3.37, 17.56], [7.67, 5.54, 19.01], [9.59, 4.48, 20.62], [7.65, 3.32, 22.18], [7.66, 5.52, 23.78], [9.55, 4.41, 25.31], [7.64, 3.31, 26.89], [7.63, 5.51, 28.42], [9.52, 4.4, 30.07], [11.42, 1.1, 2.66], [9.51, 2.18, 4.31], [9.51, -0.02, 5.84], [11.4, 1.07, 7.42], [9.49, 2.16, 8.97], [9.5, -0.05, 10.55], [11.39, 1.06, 12.07], [9.46, 2.13, 13.75], [9.49, -0.06, 15.19], [9.58, 0.04, 17.57], [9.58, 2.28, 18.95], [11.48, 1.12, 20.66], [9.57, 0.05, 22.18], [9.56, 2.23, 23.74], [11.46, 1.12, 25.31], [9.54, 0.02, 26.89], [9.54, 2.21, 28.42], [11.43, 1.1, 30.07], [13.33, 4.4, 2.66], [11.41, 5.48, 4.32], [11.41, 3.28, 5.84], [13.3, 4.37, 7.42], [11.4, 5.47, 8.94], [11.38, 3.25, 10.54], [13.3, 4.39, 12.07], [11.37, 5.42, 13.62], [11.36, 3.27, 15.16], [11.5, 3.32, 17.55], [11.52, 5.51, 19.18], [13.38, 4.43, 20.67], [11.47, 3.32, 22.2], [11.46, 5.52, 23.8], [13.36, 4.42, 25.31], [11.44, 3.31, 26.9], [11.44, 5.51, 28.42], [13.33, 4.4, 30.07], [15.23, 1.1, 2.66], [13.32, 2.18, 4.31], [13.31, -0.02, 5.85], [15.21, 1.07, 7.43], [13.3, 2.17, 8.98], [13.3, -0.03, 10.56], [15.19, 1.04, 12.07], [13.27, 2.17, 13.76], [13.3, -0.04, 15.17], [13.36, 0.04, 17.57], [13.38, 2.24, 19.0], [15.3, 1.13, 20.66], [13.38, 0.04, 22.19], [13.37, 2.22, 23.77], [15.27, 1.12, 25.31], [13.35, 0.01, 26.89], [13.35, 2.21, 28.42], [15.24, 1.1, 30.07], [17.13, 4.4, 2.66], [15.22, 5.48, 4.31], [15.22, 3.28, 5.84], [17.11, 4.37, 7.42], [15.21, 5.47, 8.95], [15.2, 3.26, 10.54], [17.09, 4.36, 12.06], [15.19, 5.45, 13.7], [15.2, 3.27, 15.18], [15.28, 3.31, 17.56], [15.3, 5.55, 19.03], [17.22, 4.41, 20.66], [15.29, 3.32, 22.19], [15.28, 5.52, 23.76], [17.17, 4.43, 25.31], [15.26, 3.31, 26.89], [15.25, 5.51, 28.42], [17.14, 4.4, 30.07], [3.04, -0.13, 16.68]]}, "run_times": ["search for forms and paths on the learned potential PET-MAD (209 atoms): 16,024 s on 16 vCPUs (AMD EPYC).", "r²SCAN relaxations of forms, paths and saddles in the DFT code, 20 runs (209 atoms): 18 to 222 s each on one H100.", "force constants on the learned potential PET-MAD, from which DFT's optimiser starts, 14 runs (209 atoms): 67 to 486 s each on 8 vCPUs (AMD EPYC, Intel Xeon).", "search for forms and paths on the learned potential PET-MAD, 18 runs (95 to 209 atoms): 2 to 1,863 s each on 8 vCPUs (AMD EPYC, Intel Xeon).", "r²SCAN single point, with a search for lower electronic states, in the DFT code, 6 runs (209 atoms): 59 to 77 s each on one H100.", "PBEsol stresses of the perfect crystal, for its lattice, in the DFT code (3 atoms): 6 s on 16 vCPUs (AMD EPYC).", "PBEsol single point, with a search for lower electronic states, in the DFT code, 3 runs (209 atoms): 27 to 42 s each on one H100.", "RPBE stresses of the perfect crystal, for its lattice, in the DFT code (3 atoms): 6 s on 16 vCPUs (AMD EPYC).", "RPBE single point, with a search for lower electronic states, in the DFT code, 3 runs (209 atoms): 26 to 40 s each on one H100.", "r²SCAN single point, with a search for lower electronic states, in the DFT code (210 atoms): 57 s on one H200.", "PBEsol single point, with a search for lower electronic states, in the DFT code (210 atoms): 40 s on one H200.", "RPBE single point, with a search for lower electronic states, in the DFT code (210 atoms): 25 s on one H200.", "r²SCAN relaxations of forms, paths and saddles in the DFT code, 5 runs (95 atoms): 145 to 1,761 s each on 8 vCPUs (Intel Xeon).", "r²SCAN single point, with a search for lower electronic states, in the DFT code, 5 runs (95 to 96 atoms): 429 to 1,238 s each on 8 vCPUs (AMD EPYC, Intel Xeon).", "PBEsol single point, with a search for lower electronic states, in the DFT code, 3 runs (95 to 96 atoms): 212 to 351 s each on 8 vCPUs (AMD EPYC, Intel Xeon).", "RPBE single point, with a search for lower electronic states, in the DFT code, 3 runs (95 to 96 atoms): 197 to 732 s each on 8 vCPUs (AMD EPYC, Intel Xeon)."]}